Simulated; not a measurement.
{"series": "The size of an interstitial N in crystals with a gap, at the charge -1", "what_changes": "the host", "about": "These values are gathered from the members' own records, and the series may have further members that aren't given here. A pair of members is compared in the methods that have both. The methods disagree on it if two put it in opposite orders, each by more than any stated margin, and it's otherwise too close to tell if one is within that margin. Signs are counted likewise. A percentage is null where the mean size is within the margin. Agreement between methods doesn't show that they're right.", "quantities": [{"quantity": "the relaxation volume with the Fermi level tied to the valence band's edge, in Å³", "methods_and_checks": ["Plane-wave PAW DFT, from supercells' stresses, with each method on its own lattice. Against measurements, and as a share of their mean size, HSE06 missed the volumes of 12 dopants in Si, Ge, GaAs and diamond by 20% on average, the pressure shifts of 16 levels in Si, Ge, GaAs and InP by 19%, and the traceless dipoles of 6 defects in Si and diamond by 26%, with every clear sign right. Most of those levels' shifts are largely the band's own. No other host was checked, and so no oxide or nitride."], "members": [{"member": "4H-SiC", "HSE06": 10.5, "DD-r²SCAN": 10.7, "r²SCAN": 10.8}, {"member": "diamond", "HSE06": 9.9, "DD-r²SCAN": 10.0, "r²SCAN": 10.3}, {"member": "monoclinic ZrO2", "HSE06": 4.7, "DD-r²SCAN": 7.0, "r²SCAN": 7.0}, {"member": "polar Hf0.5Zr0.5O2 with its cations ordered", "HSE06": 5.0, "DD-r²SCAN": 5.0, "r²SCAN": 5.1}, {"member": "silicon", "HSE06": 10.2, "DD-r²SCAN": 10.3, "r²SCAN": 10.3}, {"member": "wurtzite AlN", "HSE06": 10.1, "DD-r²SCAN": 10.0, "r²SCAN": 10.2}, {"member": "wurtzite GaN", "HSE06": 12.5, "DD-r²SCAN": 12.3, "r²SCAN": 12.4}, {"member": "zinc-blende BN", "HSE06": 11.4, "DD-r²SCAN": 11.5, "r²SCAN": 11.7}, {"member": "zinc-blende GaAs", "HSE06": 10.6, "DD-r²SCAN": 10.7, "r²SCAN": 11.0}, {"member": "α-Al2O3", "HSE06": 9.7, "DD-r²SCAN": 9.5, "r²SCAN": 9.8}, {"member": "α-quartz", "note": "This volume may depend on the supercell."}, {"member": "β-Ga2O3", "HSE06": 8.9, "DD-r²SCAN": 8.7, "r²SCAN": 9.4}, {"member": "β-Si3N4", "HSE06": 7.5, "DD-r²SCAN": 7.3, "r²SCAN": 7.5}]}]}